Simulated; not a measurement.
{"series": "Pb as a solute at steps", "what_changes": "the surface and its step", "about": "These values are gathered from the members' own records, and the series may have further members that aren't given here. A pair of members is compared in the methods that have both. The methods disagree on it if two put it in opposite orders, each by more than any stated margin, and it's otherwise too close to tell if one is within that margin. Signs are counted likewise. A percentage is null where the mean size is within the margin. Agreement between methods doesn't show that they're right.", "quantities": [{"quantity": "the binding to the step, in eV", "methods_and_checks": [{"for": ["the A step (close-packed, with a square microfacet) on Cu(111)", "the B step (close-packed, with a triangular microfacet) on Cu(111)", "the step along [011] on Cu(100)"], "about": "Single points in VASP on PBEsol's structures, each stretched to the method's own bulk lattice, at 0 K and with no reconstruction. The k-mesh is about 1.4 times as dense each way as our usual one. The method missed our check of whether guests gather at steps: r²SCAN+rVV10 matched 27 of 29 observations on our usual k-mesh, but so does always guessing steps. The cell's size is the largest numerical error that we found. In PBEsol tests of guests on Cu, Mo and Ru, terraces about 1.5 times as wide moved the binding by 0.01 to 0.12 eV, which is 5 to 40% of those over 0.1 eV."}, {"for": ["the step along [1-11] on Mo(110)"], "about": "Single points in VASP on PBEsol's structures, each stretched to the method's own bulk lattice, at 0 K and with no reconstruction. The method missed our check of whether guests gather at steps: r²SCAN+rVV10 matched 27 of 29 observations on our usual k-mesh, but so does always guessing steps. The cell's size is the largest numerical error that we found. In PBEsol tests of guests on Cu, Mo and Ru, terraces about 1.5 times as wide moved the binding by 0.01 to 0.12 eV, which is 5 to 40% of those over 0.1 eV."}], "members": [{"member": "the A step (close-packed, with a square microfacet) on Cu(111)", "r²SCAN+rVV10": 0.31, "PBEsol": 0.31, "RPBE": 0.27}, {"member": "the B step (close-packed, with a triangular microfacet) on Cu(111)", "note": "The binding is unusually sensitive to the k-mesh.", "r²SCAN+rVV10": 0.34, "PBEsol": 0.33, "RPBE": 0.29}, {"member": "the step along [011] on Cu(100)", "r²SCAN+rVV10": 0.12, "PBEsol": 0.11, "RPBE": 0.1}, {"member": "the step along [1-11] on Mo(110)", "note": "The guest that began in the foot moved by 1.4 Å, and so has largely left that site.", "r²SCAN+rVV10": 0.32, "PBEsol": 0.29, "RPBE": 0.33}], "agreement": {"margin": 0.05, "all methods": {"on_each_member's_sign": {"agree": 4, "disagree": 0}, "on_each_pair's_order": {"agree": 3, "disagree": 0, "too_close_to_tell": 3}}, "PBEsol against r²SCAN+rVV10": {"on_each_member's_sign": {"agree": 4, "disagree": 0}, "on_each_pair's_order": {"agree": 3, "disagree": 0, "too_close_to_tell": 3}, "mean_difference": -0.0125, "mean_absolute_difference_as_percent_of_the_mean_size": 4.6, "mean_absolute_difference_in_changes_between_members_as_percent_of_their_mean_size": 13.4}, "RPBE against r²SCAN+rVV10": {"on_each_member's_sign": {"agree": 4, "disagree": 0}, "on_each_pair's_order": {"agree": 3, "disagree": 0, "too_close_to_tell": 3}, "mean_difference": -0.025, "mean_absolute_difference_as_percent_of_the_mean_size": 11.0, "mean_absolute_difference_in_changes_between_members_as_percent_of_their_mean_size": 29.9}}}, {"quantity": "the energy in the edge, relative to that in the terrace, in eV", "methods_and_checks": [{"for": ["the A step (close-packed, with a square microfacet) on Cu(111)", "the B step (close-packed, with a triangular microfacet) on Cu(111)", "the step along [011] on Cu(100)"], "about": "Single points in VASP on PBEsol's structures, each stretched to the method's own bulk lattice, at 0 K and with no reconstruction. The k-mesh is about 1.4 times as dense each way as our usual one. The method missed our check of whether guests gather at steps: r²SCAN+rVV10 matched 27 of 29 observations on our usual k-mesh, but so does always guessing steps. The cell's size is the largest numerical error that we found. In PBEsol tests of guests on Cu, Mo and Ru, terraces about 1.5 times as wide moved the binding by 0.01 to 0.12 eV, which is 5 to 40% of those over 0.1 eV."}, {"for": ["the step along [1-11] on Mo(110)"], "about": "Single points in VASP on PBEsol's structures, each stretched to the method's own bulk lattice, at 0 K and with no reconstruction. The method missed our check of whether guests gather at steps: r²SCAN+rVV10 matched 27 of 29 observations on our usual k-mesh, but so does always guessing steps. The cell's size is the largest numerical error that we found. In PBEsol tests of guests on Cu, Mo and Ru, terraces about 1.5 times as wide moved the binding by 0.01 to 0.12 eV, which is 5 to 40% of those over 0.1 eV."}], "members": [{"member": "the A step (close-packed, with a square microfacet) on Cu(111)", "r²SCAN+rVV10": -0.31, "PBEsol": -0.31, "RPBE": -0.27}, {"member": "the B step (close-packed, with a triangular microfacet) on Cu(111)", "note": "The binding is unusually sensitive to the k-mesh.", "r²SCAN+rVV10": -0.34, "PBEsol": -0.33, "RPBE": -0.29}, {"member": "the step along [011] on Cu(100)", "r²SCAN+rVV10": -0.12, "PBEsol": -0.11, "RPBE": -0.1}, {"member": "the step along [1-11] on Mo(110)", "note": "The guest that began in the foot moved by 1.4 Å, and so has largely left that site.", "r²SCAN+rVV10": -0.32, "PBEsol": -0.29, "RPBE": -0.3}], "agreement": {"margin": 0.05, "all methods": {"on_each_member's_sign": {"agree": 4, "disagree": 0}, "on_each_pair's_order": {"agree": 3, "disagree": 0, "too_close_to_tell": 3}}, "PBEsol against r²SCAN+rVV10": {"on_each_member's_sign": {"agree": 4, "disagree": 0}, "on_each_pair's_order": {"agree": 3, "disagree": 0, "too_close_to_tell": 3}, "mean_difference": 0.0125, "mean_absolute_difference_as_percent_of_the_mean_size": 4.6, "mean_absolute_difference_in_changes_between_members_as_percent_of_their_mean_size": 13.4}, "RPBE against r²SCAN+rVV10": {"on_each_member's_sign": {"agree": 4, "disagree": 0}, "on_each_pair's_order": {"agree": 3, "disagree": 0, "too_close_to_tell": 3}, "mean_difference": 0.0325, "mean_absolute_difference_as_percent_of_the_mean_size": 11.9, "mean_absolute_difference_in_changes_between_members_as_percent_of_their_mean_size": 16.4}}}, {"quantity": "the energy in the foot, relative to that in the terrace, in eV", "methods_and_checks": [{"for": ["the A step (close-packed, with a square microfacet) on Cu(111)", "the B step (close-packed, with a triangular microfacet) on Cu(111)", "the step along [011] on Cu(100)"], "about": "Single points in VASP on PBEsol's structures, each stretched to the method's own bulk lattice, at 0 K and with no reconstruction. The k-mesh is about 1.4 times as dense each way as our usual one. The method missed our check of whether guests gather at steps: r²SCAN+rVV10 matched 27 of 29 observations on our usual k-mesh, but so does always guessing steps. The cell's size is the largest numerical error that we found. In PBEsol tests of guests on Cu, Mo and Ru, terraces about 1.5 times as wide moved the binding by 0.01 to 0.12 eV, which is 5 to 40% of those over 0.1 eV."}, {"for": ["the step along [1-11] on Mo(110)"], "about": "Single points in VASP on PBEsol's structures, each stretched to the method's own bulk lattice, at 0 K and with no reconstruction. The method missed our check of whether guests gather at steps: r²SCAN+rVV10 matched 27 of 29 observations on our usual k-mesh, but so does always guessing steps. The cell's size is the largest numerical error that we found. In PBEsol tests of guests on Cu, Mo and Ru, terraces about 1.5 times as wide moved the binding by 0.01 to 0.12 eV, which is 5 to 40% of those over 0.1 eV."}], "members": [{"member": "the A step (close-packed, with a square microfacet) on Cu(111)", "r²SCAN+rVV10": 0.51, "PBEsol": 0.46, "RPBE": 0.42}, {"member": "the B step (close-packed, with a triangular microfacet) on Cu(111)", "note": "The binding is unusually sensitive to the k-mesh.", "r²SCAN+rVV10": 1.4, "PBEsol": 1.28, "RPBE": 1.14}, {"member": "the step along [011] on Cu(100)", "r²SCAN+rVV10": 0.58, "PBEsol": 0.57, "RPBE": 0.49}, {"member": "the step along [1-11] on Mo(110)", "note": "The guest that began in the foot moved by 1.4 Å, and so has largely left that site.", "r²SCAN+rVV10": 1.58, "PBEsol": 1.49, "RPBE": 1.42}], "agreement": {"margin": 0.05, "all methods": {"on_each_member's_sign": {"agree": 4, "disagree": 0}, "on_each_pair's_order": {"agree": 6, "disagree": 0}}, "PBEsol against r²SCAN+rVV10": {"on_each_member's_sign": {"agree": 4, "disagree": 0}, "on_each_pair's_order": {"agree": 6, "disagree": 0}, "mean_difference": -0.0675, "mean_absolute_difference_as_percent_of_the_mean_size": 6.6, "mean_absolute_difference_in_changes_between_members_as_percent_of_their_mean_size": 9.2}, "RPBE against r²SCAN+rVV10": {"on_each_member's_sign": {"agree": 4, "disagree": 0}, "on_each_pair's_order": {"agree": 6, "disagree": 0}, "mean_difference": -0.15, "mean_absolute_difference_as_percent_of_the_mean_size": 14.7, "mean_absolute_difference_in_changes_between_members_as_percent_of_their_mean_size": 14.4}}}, {"quantity": "the energy added against the step, relative to that in the terrace, in eV", "methods_and_checks": [{"for": ["the A step (close-packed, with a square microfacet) on Cu(111)", "the B step (close-packed, with a triangular microfacet) on Cu(111)", "the step along [011] on Cu(100)"], "about": "Single points in VASP on PBEsol's structures, each stretched to the method's own bulk lattice, at 0 K and with no reconstruction. The k-mesh is about 1.4 times as dense each way as our usual one. The method missed our check of whether guests gather at steps: r²SCAN+rVV10 matched 27 of 29 observations on our usual k-mesh, but so does always guessing steps. The cell's size is the largest numerical error that we found. In PBEsol tests of guests on Cu, Mo and Ru, terraces about 1.5 times as wide moved the binding by 0.01 to 0.12 eV, which is 5 to 40% of those over 0.1 eV."}, {"for": ["the step along [1-11] on Mo(110)"], "about": "Single points in VASP on PBEsol's structures, each stretched to the method's own bulk lattice, at 0 K and with no reconstruction. The method missed our check of whether guests gather at steps: r²SCAN+rVV10 matched 27 of 29 observations on our usual k-mesh, but so does always guessing steps. The cell's size is the largest numerical error that we found. In PBEsol tests of guests on Cu, Mo and Ru, terraces about 1.5 times as wide moved the binding by 0.01 to 0.12 eV, which is 5 to 40% of those over 0.1 eV."}], "members": [{"member": "the A step (close-packed, with a square microfacet) on Cu(111)", "r²SCAN+rVV10": -0.22, "PBEsol": -0.2, "RPBE": -0.19}, {"member": "the B step (close-packed, with a triangular microfacet) on Cu(111)", "note": "The binding is unusually sensitive to the k-mesh.", "r²SCAN+rVV10": -0.19, "PBEsol": -0.17, "RPBE": -0.17}, {"member": "the step along [011] on Cu(100)", "r²SCAN+rVV10": -0.04, "PBEsol": -0.01, "RPBE": -0.05}, {"member": "the step along [1-11] on Mo(110)", "note": "The guest that began in the foot moved by 1.4 Å, and so has largely left that site.", "r²SCAN+rVV10": -0.28, "PBEsol": -0.27, "RPBE": -0.33}], "agreement": {"margin": 0.05, "all methods": {"on_each_member's_sign": {"agree": 3, "disagree": 0, "too_close_to_tell": 1}, "on_each_pair's_order": {"agree": 5, "disagree": 0, "too_close_to_tell": 1}}, "PBEsol against r²SCAN+rVV10": {"on_each_member's_sign": {"agree": 3, "disagree": 0, "too_close_to_tell": 1}, "on_each_pair's_order": {"agree": 5, "disagree": 0, "too_close_to_tell": 1}, "mean_difference": 0.02, "mean_absolute_difference_as_percent_of_the_mean_size": 11.0, "mean_absolute_difference_in_changes_between_members_as_percent_of_their_mean_size": 8.0}, "RPBE against r²SCAN+rVV10": {"on_each_member's_sign": {"agree": 3, "disagree": 0, "too_close_to_tell": 1}, "on_each_pair's_order": {"agree": 5, "disagree": 0, "too_close_to_tell": 1}, "mean_difference": -0.0025, "mean_absolute_difference_as_percent_of_the_mean_size": 15.1, "mean_absolute_difference_in_changes_between_members_as_percent_of_their_mean_size": 36.0}}}, {"quantity": "the energy added on the terrace, relative to that in the terrace, in eV", "methods_and_checks": [{"for": ["the A step (close-packed, with a square microfacet) on Cu(111)", "the B step (close-packed, with a triangular microfacet) on Cu(111)", "the step along [011] on Cu(100)"], "about": "Single points in VASP on PBEsol's structures, each stretched to the method's own bulk lattice, at 0 K and with no reconstruction. The k-mesh is about 1.4 times as dense each way as our usual one. The method missed our check of whether guests gather at steps: r²SCAN+rVV10 matched 27 of 29 observations on our usual k-mesh, but so does always guessing steps. The cell's size is the largest numerical error that we found. In PBEsol tests of guests on Cu, Mo and Ru, terraces about 1.5 times as wide moved the binding by 0.01 to 0.12 eV, which is 5 to 40% of those over 0.1 eV."}, {"for": ["the step along [1-11] on Mo(110)"], "about": "Single points in VASP on PBEsol's structures, each stretched to the method's own bulk lattice, at 0 K and with no reconstruction. The method missed our check of whether guests gather at steps: r²SCAN+rVV10 matched 27 of 29 observations on our usual k-mesh, but so does always guessing steps. The cell's size is the largest numerical error that we found. In PBEsol tests of guests on Cu, Mo and Ru, terraces about 1.5 times as wide moved the binding by 0.01 to 0.12 eV, which is 5 to 40% of those over 0.1 eV."}], "members": [{"member": "the A step (close-packed, with a square microfacet) on Cu(111)", "r²SCAN+rVV10": 0.38, "PBEsol": 0.42, "RPBE": 0.27}, {"member": "the B step (close-packed, with a triangular microfacet) on Cu(111)", "note": "The binding is unusually sensitive to the k-mesh.", "r²SCAN+rVV10": 0.39, "PBEsol": 0.43, "RPBE": 0.28}, {"member": "the step along [011] on Cu(100)", "r²SCAN+rVV10": 0.33, "PBEsol": 0.37, "RPBE": 0.25}, {"member": "the step along [1-11] on Mo(110)", "note": "The guest that began in the foot moved by 1.4 Å, and so has largely left that site.", "r²SCAN+rVV10": 0.45, "PBEsol": 0.45, "RPBE": 0.25}], "agreement": {"margin": 0.05, "all methods": {"on_each_member's_sign": {"agree": 4, "disagree": 0}, "on_each_pair's_order": {"agree": 0, "disagree": 0, "too_close_to_tell": 6}}, "PBEsol against r²SCAN+rVV10": {"on_each_member's_sign": {"agree": 4, "disagree": 0}, "on_each_pair's_order": {"agree": 2, "disagree": 0, "too_close_to_tell": 4}, "mean_difference": 0.03, "mean_absolute_difference_as_percent_of_the_mean_size": 7.7, "mean_absolute_difference_in_changes_between_members_as_percent_of_their_mean_size": 32.4}, "RPBE against r²SCAN+rVV10": {"on_each_member's_sign": {"agree": 4, "disagree": 0}, "on_each_pair's_order": {"agree": 0, "disagree": 0, "too_close_to_tell": 6}, "mean_difference": -0.125, "mean_absolute_difference_as_percent_of_the_mean_size": 32.3, "mean_absolute_difference_in_changes_between_members_as_percent_of_their_mean_size": 97.3}}}]}